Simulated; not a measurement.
{"series": "On bare bixbyite Sc₂O₃(111), a reagent hands one Cl to one Sc atom, while the rest of it bonds to an O atom", "what_changes": "the reagent", "about": "These values are gathered from the members' own records, and the series may have further members that aren't given here. A pair of members is compared in the methods that have both. The methods disagree on it if two put it in opposite orders, each by more than any stated margin, and it's otherwise too close to tell if one is within that margin. Signs are counted likewise. A percentage is null where the mean size is within the margin. Agreement between methods doesn't show that they're right.", "quantities": [{"quantity": "the adsorption energy, in eV", "methods_and_checks": ["A model of a step in thermal atomic layer etching. Materials and reagents are varied systematically, so this pair needn't be a known or workable etch. A star marks what is bound to the surface. Each gas is the one written molecule, though some would condense or form dimers, as those of Al and Ga do strongly. Plane-wave PAW DFT on slabs in the DFT code, with no zero-point terms. A learned potential proposed the structures, r²SCAN+rVV10 converged them, and any other method is a single point on those. This sort of step hasn't been checked against measurements on surfaces. RPBE has no dispersion term, so can put a state that dispersion binds, as it does a large adsorbed molecule, far too high. The methods' agreement is therefore also counted without it. A search with twice the effort and another seed led DFT to a highest saddle or a product over 0.1 eV lower in 8 of 28 repeated cases (by up to 1.19 eV), and to another sort of outcome in 3. On bare oxides alone, it found a lower one in 4 of 7. Products in which the halogen has also taken the site of one of the surface's O weren't sought, so the series leave out the few that turned up. "], "members": [{"member": "CCl₄", "note": "O* + CCl₄ → O–CCl₃* + Cl*. The ligand lands beside the reacting atom.", "r²SCAN+rVV10": -0.94, "HSE06-D3(BJ)": -1.0, "rev-vdW-DF2": -0.76, "RPBE": 0.23, "ωB97M-V": -0.9}, {"member": "SOCl₂", "note": "O* + SOCl₂ → O–SOCl* + Cl*. The gas is bound as an adduct, by its S to the surface's O. The ligand lands beside the reacting atom. Its own record lists a doubt.", "r²SCAN+rVV10": -1.33, "HSE06-D3(BJ)": -1.41, "rev-vdW-DF2": -1.16, "RPBE": -0.27, "ωB97M-V": -1.2}, {"member": "SO₂Cl₂", "note": "O* + SO₂Cl₂ → O–SO₂Cl* + Cl*. The ligand lands beside the reacting atom.", "r²SCAN+rVV10": -0.92, "HSE06-D3(BJ)": -1.04, "rev-vdW-DF2": -0.74, "RPBE": 0.06, "ωB97M-V": -1.03}], "agreement": {"margin": 0.03, "all methods but RPBE": {"on_each_member's_sign": {"agree": 3, "disagree": 0}, "on_each_pair's_order": {"agree": 2, "disagree": 0, "too_close_to_tell": 1}}, "all methods": {"on_each_member's_sign": {"agree": 1, "disagree": 2}, "on_each_pair's_order": {"agree": 2, "disagree": 0, "too_close_to_tell": 1}}, "HSE06-D3(BJ) against r²SCAN+rVV10": {"on_each_member's_sign": {"agree": 3, "disagree": 0}, "on_each_pair's_order": {"agree": 2, "disagree": 0, "too_close_to_tell": 1}, "mean_difference": -0.0867, "mean_absolute_difference_as_percent_of_the_mean_size": 8.2, "mean_absolute_difference_in_changes_between_members_as_percent_of_their_mean_size": 14.6}, "rev-vdW-DF2 against r²SCAN+rVV10": {"on_each_member's_sign": {"agree": 3, "disagree": 0}, "on_each_pair's_order": {"agree": 2, "disagree": 0, "too_close_to_tell": 1}, "mean_difference": 0.177, "mean_absolute_difference_as_percent_of_the_mean_size": 16.6, "mean_absolute_difference_in_changes_between_members_as_percent_of_their_mean_size": 2.4}, "ωB97M-V against r²SCAN+rVV10": {"on_each_member's_sign": {"agree": 3, "disagree": 0}, "on_each_pair's_order": {"agree": 2, "disagree": 0, "too_close_to_tell": 1}, "mean_difference": 0.02, "mean_absolute_difference_as_percent_of_the_mean_size": 8.8, "mean_absolute_difference_in_changes_between_members_as_percent_of_their_mean_size": 58.5}, "RPBE against r²SCAN+rVV10": {"on_each_member's_sign": {"agree": 1, "disagree": 2}, "on_each_pair's_order": {"agree": 2, "disagree": 0, "too_close_to_tell": 1}, "mean_difference": 1.07, "mean_absolute_difference_as_percent_of_the_mean_size": 100.6, "mean_absolute_difference_in_changes_between_members_as_percent_of_their_mean_size": 46.3}}}, {"quantity": "the reaction energy, in eV", "methods_and_checks": ["A model of a step in thermal atomic layer etching. Materials and reagents are varied systematically, so this pair needn't be a known or workable etch. A star marks what is bound to the surface. Each gas is the one written molecule, though some would condense or form dimers, as those of Al and Ga do strongly. Plane-wave PAW DFT on slabs in the DFT code, with no zero-point terms. A learned potential proposed the structures, r²SCAN+rVV10 converged them, and any other method is a single point on those. This sort of step hasn't been checked against measurements on surfaces. RPBE has no dispersion term, so can put a state that dispersion binds, as it does a large adsorbed molecule, far too high. The methods' agreement is therefore also counted without it. A search with twice the effort and another seed led DFT to a highest saddle or a product over 0.1 eV lower in 8 of 28 repeated cases (by up to 1.19 eV), and to another sort of outcome in 3. On bare oxides alone, it found a lower one in 4 of 7. Products in which the halogen has also taken the site of one of the surface's O weren't sought, so the series leave out the few that turned up. "], "members": [{"member": "CCl₄", "note": "O* + CCl₄ → O–CCl₃* + Cl*. The ligand lands beside the reacting atom.", "r²SCAN+rVV10": -3.39, "HSE06-D3(BJ)": -3.51, "rev-vdW-DF2": -2.96, "RPBE": -1.84, "ωB97M-V": -3.4}, {"member": "SOCl₂", "note": "O* + SOCl₂ → O–SOCl* + Cl*. It's to the lowest product that was found, and not the path's own. In that product the ligand is mainly on another metal atom than the reacting one. Its own record lists a doubt.", "r²SCAN+rVV10": -3.42, "HSE06-D3(BJ)": -3.57, "rev-vdW-DF2": -2.97, "RPBE": -1.97, "ωB97M-V": -3.56}, {"member": "SO₂Cl₂", "note": "O* + SO₂Cl₂ → O–SO₂Cl* + Cl*. It's to the lowest product that was found, and not the path's own. In that product the ligand is mainly on another metal atom than the reacting one.", "r²SCAN+rVV10": -3.6, "HSE06-D3(BJ)": -3.82, "rev-vdW-DF2": -3.1, "RPBE": -2.1, "ωB97M-V": -3.78}], "agreement": {"margin": 0.03, "all methods but RPBE": {"on_each_member's_sign": {"agree": 3, "disagree": 0}, "on_each_pair's_order": {"agree": 2, "disagree": 0, "too_close_to_tell": 1}}, "all methods": {"on_each_member's_sign": {"agree": 3, "disagree": 0}, "on_each_pair's_order": {"agree": 2, "disagree": 0, "too_close_to_tell": 1}}, "HSE06-D3(BJ) against r²SCAN+rVV10": {"on_each_member's_sign": {"agree": 3, "disagree": 0}, "on_each_pair's_order": {"agree": 2, "disagree": 0, "too_close_to_tell": 1}, "mean_difference": -0.163, "mean_absolute_difference_as_percent_of_the_mean_size": 4.7, "mean_absolute_difference_in_changes_between_members_as_percent_of_their_mean_size": 47.6}, "rev-vdW-DF2 against r²SCAN+rVV10": {"on_each_member's_sign": {"agree": 3, "disagree": 0}, "on_each_pair's_order": {"agree": 2, "disagree": 0, "too_close_to_tell": 1}, "mean_difference": 0.46, "mean_absolute_difference_as_percent_of_the_mean_size": 13.3, "mean_absolute_difference_in_changes_between_members_as_percent_of_their_mean_size": 33.3}, "ωB97M-V against r²SCAN+rVV10": {"on_each_member's_sign": {"agree": 3, "disagree": 0}, "on_each_pair's_order": {"agree": 2, "disagree": 0, "too_close_to_tell": 1}, "mean_difference": -0.11, "mean_absolute_difference_as_percent_of_the_mean_size": 3.2, "mean_absolute_difference_in_changes_between_members_as_percent_of_their_mean_size": 81.0}, "RPBE against r²SCAN+rVV10": {"on_each_member's_sign": {"agree": 3, "disagree": 0}, "on_each_pair's_order": {"agree": 2, "disagree": 0, "too_close_to_tell": 1}, "mean_difference": 1.5, "mean_absolute_difference_as_percent_of_the_mean_size": 43.2, "mean_absolute_difference_in_changes_between_members_as_percent_of_their_mean_size": 47.6}}}]}